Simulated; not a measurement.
{"series": "The ideal strength of bcc crystals in tension along [2 1 0]", "what_changes": "the crystal", "about": "These values are gathered from the members' own records, and the series may have further members that aren't given here. A pair of members is compared in the methods that have both. The methods disagree on it if two put it in opposite orders, each by more than any stated margin, and it's otherwise too close to tell if one is within that margin. Signs are counted likewise. A percentage is null where the mean size is within the margin. Agreement between methods doesn't show that they're right.", "quantities": [{"quantity": "the peak stress, in GPa", "methods_and_checks": ["The ideal strength is the first peak of the true stress against the engineering strain, along a path that keeps the cell's periodicity and the symmetry that the load leaves. It is an upper bound for a crystal with no defects, and real ones usually fail far below it. Each functional followed its own path in VASP 6.6.1 (a patched build). On the cases calculated so far, the main method missed its check against published measurements, most of them taken from abstracts or at second hand: the limit in tension should be at least the strength of the best whiskers, nanowires and sheets, and was 2.4 times that at the median of 31 axes. But it was over 10% below in 5, mostly fcc metals along [1 1 0], whose measurements are themselves doubtful. Over all, the order was right in 84% of the pairs whose measurements differ by over 30%."], "members": [{"member": "bcc Mo", "r2SCAN": 27.1, "PBEsol": 26.2, "RPBE": 23.8}, {"member": "bcc Ta", "r2SCAN": 17.4, "PBEsol": 17.8, "RPBE": 15.3}, {"member": "bcc W", "r2SCAN": 32.4, "PBEsol": 30.2, "RPBE": 27.9}], "agreement": {"margin": 0.2, "all methods": {"on_each_member's_sign": {"agree": 3, "disagree": 0}, "on_each_pair's_order": {"agree": 3, "disagree": 0}}, "PBEsol against r2SCAN": {"on_each_member's_sign": {"agree": 3, "disagree": 0}, "on_each_pair's_order": {"agree": 3, "disagree": 0}, "mean_difference": -0.9, "mean_absolute_difference_as_percent_of_the_mean_size": 4.6, "mean_absolute_difference_in_changes_between_members_as_percent_of_their_mean_size": 17.3}, "RPBE against r2SCAN": {"on_each_member's_sign": {"agree": 3, "disagree": 0}, "on_each_pair's_order": {"agree": 3, "disagree": 0}, "mean_difference": -3.3, "mean_absolute_difference_as_percent_of_the_mean_size": 12.9, "mean_absolute_difference_in_changes_between_members_as_percent_of_their_mean_size": 16.0}}}, {"quantity": "the strain at the peak, in per cent", "methods_and_checks": ["The ideal strength is the first peak of the true stress against the engineering strain, along a path that keeps the cell's periodicity and the symmetry that the load leaves. It is an upper bound for a crystal with no defects, and real ones usually fail far below it. Each functional followed its own path in VASP 6.6.1 (a patched build). On the cases calculated so far, the main method missed its check against published measurements, most of them taken from abstracts or at second hand: the limit in tension should be at least the strength of the best whiskers, nanowires and sheets, and was 2.4 times that at the median of 31 axes. But it was over 10% below in 5, mostly fcc metals along [1 1 0], whose measurements are themselves doubtful. Over all, the order was right in 84% of the pairs whose measurements differ by over 30%."], "members": [{"member": "bcc Mo", "r2SCAN": 13.4, "PBEsol": 12.5, "RPBE": 12.5}, {"member": "bcc Ta", "r2SCAN": 17.5, "PBEsol": 17.5, "RPBE": 17.5}, {"member": "bcc W", "r2SCAN": 12.5, "PBEsol": 12.5, "RPBE": 12.5}], "agreement": {"margin": 2.0, "all methods": {"on_each_member's_sign": {"agree": 3, "disagree": 0}, "on_each_pair's_order": {"agree": 2, "disagree": 0, "too_close_to_tell": 1}}, "PBEsol against r2SCAN": {"on_each_member's_sign": {"agree": 3, "disagree": 0}, "on_each_pair's_order": {"agree": 2, "disagree": 0, "too_close_to_tell": 1}, "mean_difference": -0.3, "mean_absolute_difference_as_percent_of_the_mean_size": 2.1, "mean_absolute_difference_in_changes_between_members_as_percent_of_their_mean_size": 18.0}, "RPBE against r2SCAN": {"on_each_member's_sign": {"agree": 3, "disagree": 0}, "on_each_pair's_order": {"agree": 2, "disagree": 0, "too_close_to_tell": 1}, "mean_difference": -0.3, "mean_absolute_difference_as_percent_of_the_mean_size": 2.1, "mean_absolute_difference_in_changes_between_members_as_percent_of_their_mean_size": 18.0}}}]}